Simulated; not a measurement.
{"formula": "MgFe5Rh6", "space_group": "Immm", "property": "Bader charges", "method": {"name": "r²SCAN, with Bader's analysis of the density", "program": "our DFT code", "known_error": "In our tests on over 100 crystals, our DFT code's and VASP's mean charges of an element differed by 0.01 e in the median, and by about 0.3 e at most, in perchlorates, where our DFT code's match a calculation with all the electrons."}, "notes": ["Sites are numbered by element in the order of the structure's list, and are given only where an element's atoms differ by 0.05 e or more.", "A Bader charge is not an oxidation state: in a salt it's usually smaller, and in an alloy it also counts how the atoms share the space.", "Our own script averages the atoms' charges, and gives any maximum of the density on a bond between two like atoms of a non-metal or metalloid to those atoms.", "Electrons between the atoms, as in an electride, count as an atom's unless the density has a maximum there.", "The remaining notes are on the crystal's structure and ground state.", "r²SCAN can give a metal moments that are too large, or that the real one lacks, and can choose the wrong order."], "caution": "The crystal's structure or ground state is in some doubt; see the notes after the results.", "values": {"mean_charges_e": {"Mg": 1.6, "Fe": 0.66, "Rh": -0.82}, "charges_of_unlike_sites_e": {"Fe1": 0.66, "Fe2": 0.69, "Fe3": 0.64, "Rh1": -0.91, "Rh2": -0.77}, "mean_basin_volumes_Å3": {"Mg": 4.8, "Fe": 10.5, "Rh": 17.6}}, "structure": {"cell": {"a": 4.257, "b": 6.008, "c": 12.756}, "sites": [["Mg", "2a", 0, 0, 0], ["Fe", "2d", 0.5, 0, 0.5], ["Fe", "4i", 0, 0, 0.3332], ["Fe", "4j", 0.5, 0, 0.1651], ["Rh", "4h", 0, 0.2429, 0.5], ["Rh", "8l", 0, 0.2537, 0.1696]], "relaxed_in": "r²SCAN", "starting_structure": "a guess, made by putting other elements into another crystal's structure, and relaxing or resizing it with learned potentials"}, "ground_state": {"method": "r²SCAN", "program": "our DFT code", "energy_above_hull_meV_per_atom": 0, "magnetic_order": "ferromagnetic"}, "notes_on_the_results": {"notes": ["The remaining notes are on the crystal's structure and ground state.", "The ground state leaves out spin–orbit coupling, which is strong on Rh, and can change or remove the moments, and with them the order and any gap."]}, "run_times": {"this_property": ["Our DFT code, r²SCAN single point with Bader charges (12 atoms, 540 k-points, spin-polarised): 52 s on 16 vCPUs (AMD EPYC)."]}}